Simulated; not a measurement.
{"series": "Pairs of Ga on a site of Zn with a defect on a site of Zn in wurtzite ZnO, at the charge +1", "what_changes": "the partner", "about": "These values are gathered from the members' own records, and the series may have further members that aren't given here. A pair of members is compared in the methods that have both. The methods disagree on it if two put it in opposite orders, each by more than any stated margin, and it's otherwise too close to tell if one is within that margin. Signs are counted likewise. A percentage is null where the mean size is within the margin. Agreement between methods doesn't show that they're right.", "quantities": [{"quantity": "the relaxation volume with the Fermi level tied to the conduction band's edge, in Å³", "methods_and_checks": ["Plane-wave PAW DFT, from supercells' stresses, with each method on its own lattice. Against measurements, and as a share of their mean size, HSE06 missed the volumes of 12 dopants in Si, Ge, GaAs and diamond by 20% on average, the pressure shifts of 16 levels in Si, Ge, GaAs and InP by 19%, and the traceless dipoles of 6 defects in Si and diamond by 26%, with every clear sign right. Most of those levels' shifts are largely the band's own. No other host was checked, and so no oxide or nitride."], "members": [{"member": "Ag on a site of Zn", "HSE06": 9.8, "DD-r²SCAN": 9.4, "r²SCAN": 9.3}, {"member": "Cu on a site of Zn", "HSE06": 3.3, "DD-r²SCAN": 3.2, "r²SCAN": 2.9, "HSEsol": 3.1}, {"member": "a vacancy of Zn", "HSE06": 7.6, "DD-r²SCAN": 7.3, "HSEsol": 6.1}], "agreement": {"margin": 0.7, "all methods": {"on_each_member's_sign": {"agree": 3, "disagree": 0}, "on_each_pair's_order": {"agree": 3, "disagree": 0}}, "DD-r²SCAN against HSE06": {"on_each_member's_sign": {"agree": 3, "disagree": 0}, "on_each_pair's_order": {"agree": 3, "disagree": 0}, "mean_difference": -0.267, "mean_absolute_difference_as_percent_of_the_mean_size": 3.9, "mean_absolute_difference_in_changes_between_members_as_percent_of_their_mean_size": 4.6}, "r²SCAN against HSE06": {"on_each_member's_sign": {"agree": 2, "disagree": 0}, "on_each_pair's_order": {"agree": 1, "disagree": 0}, "mean_difference": -0.45, "mean_absolute_difference_as_percent_of_the_mean_size": 6.9, "mean_absolute_difference_in_changes_between_members_as_percent_of_their_mean_size": 1.5}, "HSEsol against HSE06": {"on_each_member's_sign": {"agree": 2, "disagree": 0}, "on_each_pair's_order": {"agree": 1, "disagree": 0}, "mean_difference": -0.85, "mean_absolute_difference_as_percent_of_the_mean_size": 15.6, "mean_absolute_difference_in_changes_between_members_as_percent_of_their_mean_size": 30.2}}}]}